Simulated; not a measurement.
{"formula": "Ba2GeSe5", "space_group": "P2_1/c", "property": "Bader charges", "method": {"name": "r²SCAN+rVV10, with Bader's analysis of the density", "program": "our DFT code", "known_error": "In our tests on over 100 crystals, our DFT code's and VASP's mean charges of an element differed by 0.01 e in the median, and by about 0.3 e at most, in perchlorates, where our DFT code's match a calculation with all the electrons."}, "notes": ["Sites are numbered by element in the order of the structure's list, and are given only where an element's atoms differ by 0.05 e or more.", "A Bader charge is not an oxidation state: in a salt it's usually smaller, and in an alloy it also counts how the atoms share the space.", "Our own script averages the atoms' charges, and gives any maximum of the density on a bond between two like atoms of a non-metal or metalloid to those atoms.", "The remaining notes are on the crystal's structure and ground state.", "The gap in r²SCAN+rVV10 is typically 20 to 30% too narrow, by our tests."], "values": {"mean_charges_e": {"Ba": 1.47, "Ge": 1.0, "Se": -0.79}, "charges_of_unlike_sites_e": {"Se1": -0.64, "Se2": -0.49, "Se3": -0.96, "Se4": -0.92, "Se5": -0.93}, "mean_basin_volumes_Å3": {"Ba": 27.1, "Ge": 15.4, "Se": 33.1}}, "structure": {"cell": {"a": 9.339, "b": 8.816, "c": 12.459, "beta": 113.45}, "sites": [["Ba", "4e", 0.035, 0.1241, 0.3441], ["Ba", "4e", 0.4244, 0.1349, 0.1748], ["Ge", "4e", 0.339, 0.7044, 0.9839], ["Se", "4e", 0.0599, 0.2418, 0.5998], ["Se", "4e", 0.1539, 0.5867, 0.4517], ["Se", "4e", 0.2707, 0.6294, 0.7884], ["Se", "4e", 0.2854, 0.5165, 0.0966], ["Se", "4e", 0.4158, 0.1854, 0.9082]], "relaxed_in": "r²SCAN+rVV10", "starting_structure": "a guess, made by putting other elements into another crystal's structure, and relaxing or resizing it with learned potentials"}, "ground_state": {"method": "r²SCAN+rVV10", "program": "our DFT code", "energy_above_hull_meV_per_atom": 0, "magnetic_order": "none"}, "run_times": {"this_property": ["Our DFT code, r²SCAN+rVV10 single point with Bader charges (32 atoms, 48 k-points): 45 s on 16 vCPUs (AMD EPYC)."]}}